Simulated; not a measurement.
{"subject": "Segregation of S to the Σ11 (113)[1-10] symmetric tilt boundary of Cu (fcc)", "series": ["Guests at the Σ11 (113)[1-10] symmetric tilt boundary of Cu (fcc), in which the guest changes", "S at the grain boundaries of Cu (fcc), in which the boundary changes", "S at the Σ11 (113)[1-10] symmetric tilt boundary of fcc metals, in which the host changes"], "method": "Plane-wave PAW r²SCAN, at a cutoff of 450 eV, with no spin–orbit coupling, zero-point energy or entropy. The periodic cell has 176 sites and one guest for every 0.85 nm² of the boundary, 9.8 Å from its images. Its size is fixed, and its second boundary, whose atoms are held, is 12.0 Å away. The learned potential PET-MAD proposed forms at the boundary from 47 starts. r²SCAN relaxed 6 of those forms, mostly the likeliest to be lowest. The perfect crystal, in a cell of 108 sites, was searched likewise. The starts had the guest both on sites and in holes, and an atom that it replaces goes to the perfect crystal. A guest beside a vacancy wasn't tried, and a large one may lie lower there. Relaxations ran to 0.015 eV/Å, looser than the program's default, on 4 k-points with a Gaussian smearing of 0.25 eV. Each energy is a single point on 30 k-points, at a smearing of 0.15 eV, with a search for lower electronic states, extrapolated to no smearing. In those the program solves a few k-points and interpolates to the rest, which isn't its default, and the search's trials take a coarser mesh. The other cells' meshes are about as dense. The other methods are such single points on r²SCAN's lowest structures, scaled to their own volume of Cu: PBEsol (360 eV, lengths × 0.9964) and RPBE (360 eV, lengths × 1.0269). Neighbours are an element's atoms up to 1.25 times as far as its nearest. A segregation energy is a form's energy less that of the guest's lowest form in the perfect crystal, so a negative one means that the boundary binds it. Whether the guest would dissolve or precipitate isn't tested.", "known_errors": "In our tests on 14 cases in metals, twice the area moved the lowest segregation energy by 0.04 eV on average (6% of the mean size, and at most 0.20 eV), and the change in the work of separation by 0.05 eV on average (5% of the mean size, and at most 0.39 eV). Harder searches on other potentials found a form over 0.05 eV lower, in the bulk or at the boundary, in none of 40 random cases, and on the faces in 1 of 40.", "lab_check": "This sort missed its lab check, of segregation energies in metals. Differences between guests' enthalpies in one metal were off by 0.43 eV, or 139% of their measured size. The median of three of our higher-energy boundaries stood for a polycrystal. Ours is the lowest site's energy at 0 K, while a measurement is made hot, and averages over many sites.", "clean_boundary": {"method": "r²SCAN", "crystal": "fcc", "sigma": 11, "disorientation_deg": 50.48, "energy_J_m2": 0.348, "excess_volume_A": 0.14, "work_of_separation_J_m2": 3.36, "roomiest_hole_radius_A": 1.92, "roomiest_hole_radius_in_the_bulk_A": 1.79, "repeat_in_coincidence_cells": 1, "found_by": "A search of 2,376 trials on interatomic potentials, ranked by the learned PET-MAD, varied the grains' slide, the boundary's number of atoms and its repeat, at the crystal's composition. r²SCAN relaxed the lowest candidates, and this is the lowest of those that ended soundly, or the simplest that ties with it."}, "in_the_perfect_crystal": [{"form": "in place of Cu", "r²SCAN": {"site_without_the_guest": {"neighbours": "12 Cu at a mean 2.53 Å", "Voronoi_volume_A3": 11.4}, "guest_to_neighbours_A": {"Cu": [2.55, 2.55, 2.55, 2.56, 2.56, 2.56, 2.56, 2.56, 2.57, 2.57, 2.57, 2.57]}, "guest_Voronoi_volume_A3": 11.9, "largest_move_of_the_host_A": 0.04, "guest_Bader_charge_e": -0.75}}, {"form": "interstitial", "r²SCAN": {"nearest_site_of_the_clean_cell_A": 1.5, "guest_to_neighbours_A": {"Cu": [2.08, 2.12, 2.13, 2.14, 2.16, 2.23]}, "guest_Voronoi_volume_A3": 9.6, "largest_move_of_the_host_A": 0.58, "guest_Bader_charge_e": -0.8, "above_the_lowest_eV": 1.96}}], "at_the_boundary": [{"form": "in place of Cu, 1.2 Å from the plane", "such_places_per_nm2": 18.87, "r²SCAN": {"site_without_the_guest": {"neighbours": "11 Cu at a mean 2.52 Å", "Voronoi_volume_A3": 11.8}, "guest_to_neighbours_A": {"Cu": [2.38, 2.43, 2.44, 2.47, 2.49, 2.55, 2.55, 2.58, 2.59, 2.78, 2.8]}, "guest_Voronoi_volume_A3": 12.1, "largest_move_of_the_host_A": 0.11, "guest_Bader_charge_e": -0.76, "segregation_energy_eV": -0.38}}, {"form": "in place of Cu, on the plane (the roomiest site)", "such_places_per_nm2": 9.43, "r²SCAN": {"site_without_the_guest": {"neighbours": "12 Cu at a mean 2.57 Å", "Voronoi_volume_A3": 12.1}, "guest_to_neighbours_A": {"Cu": [2.47, 2.48, 2.48, 2.49, 2.56, 2.6, 2.62, 2.64, 2.65, 2.67, 2.79, 2.8]}, "guest_Voronoi_volume_A3": 12.6, "largest_move_of_the_host_A": 0.07, "guest_Bader_charge_e": -0.75, "segregation_energy_eV": -0.19}}, {"form": "in place of Cu, 2.2 Å from the plane", "such_places_per_nm2": 18.87, "r²SCAN": {"site_without_the_guest": {"neighbours": "12 Cu at a mean 2.53 Å", "Voronoi_volume_A3": 11.5}, "guest_to_neighbours_A": {"Cu": [2.41, 2.42, 2.42, 2.42, 2.46, 2.56, 2.58, 2.67, 2.75, 2.76, 2.81, 2.82]}, "guest_Voronoi_volume_A3": 12.0, "largest_move_of_the_host_A": 0.09, "guest_Bader_charge_e": -0.76, "segregation_energy_eV": -0.09}}, {"form": "in place of Cu, 3.3 Å from the plane (the tightest site)", "such_places_per_nm2": 18.87, "r²SCAN": {"site_without_the_guest": {"neighbours": "12 Cu at a mean 2.52 Å", "Voronoi_volume_A3": 11.4}, "guest_to_neighbours_A": {"Cu": [2.51, 2.53, 2.54, 2.54, 2.55, 2.55, 2.56, 2.56, 2.57, 2.59, 2.59, 2.61]}, "guest_Voronoi_volume_A3": 11.8, "largest_move_of_the_host_A": 0.05, "guest_Bader_charge_e": -0.75, "segregation_energy_eV": 0.0}}, {"form": "interstitial, on the plane", "such_places_per_nm2": 9.43, "r²SCAN": {"nearest_site_of_the_clean_cell_A": 1.87, "guest_to_neighbours_A": {"Cu": [2.18, 2.18, 2.18, 2.18, 2.18, 2.18, 2.48, 2.48]}, "guest_Voronoi_volume_A3": 9.4, "largest_move_of_the_host_A": 0.32, "guest_Bader_charge_e": -0.86, "segregation_energy_eV": 0.21}}, {"form": "near a site of Cu, whose atom it has pushed into a hole, 1.3 Å from the plane", "such_places_per_nm2": 18.87, "r²SCAN": {"site_without_the_guest": {"neighbours": "11 Cu at a mean 2.52 Å", "Voronoi_volume_A3": 11.8}, "guest_off_that_site_A": 0.85, "guest_to_neighbours_A": {"Cu": [2.12, 2.18, 2.18, 2.24, 2.27, 2.61]}, "guest_Voronoi_volume_A3": 10.8, "largest_move_of_the_host_but_for_the_pushed_atom_A": 0.39, "guest_Bader_charge_e": -0.76, "segregation_energy_eV": 0.98}}], "lowest_form": {"segregation_energy_eV": {"r²SCAN": -0.38, "PBEsol": -0.35, "RPBE": -0.3}, "agreement": "The methods agree on the sign. In r²SCAN, PBEsol and RPBE the boundary binds the guest. They span 0.08 eV, or 21% of the largest."}, "cohesion": {"method": "The cell is parted at the weakest cut that was found for the clean boundary (others may be as weak) by 13 Å of vacuum, with a dipole correction, and relaxed. The change in the work of separation is the guest's energy on the faces less that in its lowest form at the boundary (Rice and Wang's measure), so a positive one strengthens it and a negative one embrittles it. This is ideal brittle parting, with no plasticity, and it matters only as far as the guest gathers there. r²SCAN relaxed 3 of the potential's forms on the faces.", "lab_check": "This sort passed its lab check, of the sign of a guest's effect on cohesion in metals. Most of those measurements are loose, and the size of the change is unchecked.", "with_the_guest_in_its_lowest_form_on_or_just_under_either_face": {"form": "added, 0.9 Å beyond the outermost plane of a face", "r²SCAN": {"guest_to_neighbours_A": {"Cu": [2.3, 2.3, 2.35, 2.35, 2.56]}, "largest_move_of_the_host_A": 0.09, "guest_Bader_charge_e": -0.74, "change_in_work_function_eV": 0.14, "segregation_energy_eV": -2.6}, "change_in_work_of_separation_eV_per_guest": {"r²SCAN": -2.23, "PBEsol": -2.04, "RPBE": -1.95}, "at_this_coverage": {"r²SCAN": {"J_m2": -0.42, "percent_of_the_clean_work": -12.5}}, "agreement": "The methods agree on the sign. In r²SCAN, PBEsol and RPBE it lowers the work of separation of the boundary. They span 0.28 eV, or 13% of the largest."}, "with_the_guest_left_where_that_cut_finds_it": {"form": "in place of Cu, in the outermost plane of a face", "r²SCAN": {"site_without_the_guest": {"neighbours": "7 Cu at a mean 2.48 Å"}, "guest_to_neighbours_A": {"Cu": [2.4, 2.41, 2.49, 2.51, 2.52, 2.54, 2.55]}, "largest_move_of_the_host_A": 0.11, "guest_Bader_charge_e": -0.78, "change_in_work_function_eV": -0.01, "segregation_energy_eV": -2.18}, "change_in_work_of_separation_eV_per_guest": {"r²SCAN": -1.8, "PBEsol": -1.65, "RPBE": -1.52}, "at_this_coverage": {"r²SCAN": {"J_m2": -0.34, "percent_of_the_clean_work": -10.1}}, "agreement": "The methods agree on the sign. In r²SCAN, PBEsol and RPBE it lowers the work of this parting, which isn't the easiest. They span 0.28 eV, or 16% of the largest."}}, "structure": {"about": "The lowest form at the boundary, relaxed in r²SCAN, in Å, from the guest outwards. The boundary is normal to z.", "cell": [[5.057, -8.386, 0.0], [5.057, 8.386, 0.0], [0.0, 0.0, 24.006]], "atoms": "S 0.00 0.00 0.00; Cu 0.02 -0.12 2.38; Cu -1.27 1.84 -0.94; Cu 1.30 1.84 -0.94; Cu -1.27 -0.48 -2.07; Cu 1.30 -0.48 -2.07; Cu 0.01 -2.38 -0.91; Cu -2.55 -0.11 0.09; Cu 2.58 -0.11 0.09; Cu 0.02 2.24 1.30; Cu -1.28 -2.09 1.31; Cu 1.32 -2.10 1.30; Cu 0.01 1.46 -3.13; Cu -2.53 -0.11 2.49; Cu 2.57 -0.12 2.48; Cu -2.53 2.19 1.30; Cu -2.53 -2.39 -0.93; Cu 2.57 2.18 1.29; Cu 2.56 -2.40 -0.93; Cu -1.24 1.80 3.47; Cu 1.28 1.80 3.47; Cu 0.02 -2.38 3.48; Cu -2.52 1.44 -3.11; Cu 0.01 3.72 -2.06; Cu 2.54 1.44 -3.11; Cu -1.25 4.09 0.08; Cu 0.01 -0.85 -4.20; Cu 1.28 4.09 0.08; Cu -3.78 1.82 -0.93; Cu 3.81 1.81 -0.93; Cu -1.25 -2.75 -3.10; Cu -3.79 -0.47 -2.06; Cu 1.28 -2.76 -3.10; Cu 3.81 -0.47 -2.06; Cu -3.78 -2.02 1.28; Cu -1.25 -4.30 0.08; Cu 1.27 -4.30 0.08; Cu 3.82 -2.03 1.28; Cu -1.24 -0.48 4.58; Cu 1.27 -0.48 4.57; Cu -2.51 -2.39 3.49; Cu -2.51 3.71 -2.06; Cu -1.24 4.09 2.48; Cu 2.55 -2.39 3.49; Cu 2.54 3.71 -2.06; Cu 1.29 4.09 2.48; Cu -2.52 -0.85 -4.20; Cu 2.54 -0.85 -4.20; Cu 0.01 -4.66 -2.05; Cu -1.23 -4.31 2.49; Cu 1.28 -4.31 2.49; Cu -3.78 1.81 3.49; Cu 3.81 1.81 3.49; Cu -1.26 1.06 -5.27; Cu -1.26 3.35 -4.21; Cu 1.28 1.06 -5.27; Cu 1.28 3.35 -4.21; Cu 0.01 1.43 5.65; Cu 0.02 3.71 4.61; Cu -3.78 -0.48 4.62; Cu 3.82 -0.48 4.62; Cu 0.01 6.01 -0.93; Cu 0.01 -3.14 -5.26; Cu -2.51 1.43 5.65; Cu 0.02 -6.23 1.28; Cu 2.54 1.43 5.65; Cu -1.25 -2.76 5.65; Cu 1.28 -2.76 5.65; Cu -2.51 3.71 4.61; Cu 2.54 3.71 4.61; Cu -1.25 5.63 -3.11; Cu 1.27 5.64 -3.11; Cu -3.78 1.06 -5.26; Cu 0.02 -4.67 4.62; Cu 3.80 1.06 -5.26; Cu -1.26 -1.24 -6.36; Cu 1.27 -1.24 -6.36; Cu -2.52 -3.13 -5.26; Cu 2.53 -3.13 -5.26; Cu -1.25 -5.04 -4.20; Cu 1.27 -5.04 -4.20; Cu 0.01 -0.86 6.74; Cu 0.02 6.00 3.49; Cu 0.00 2.96 -6.36; Cu -2.51 -0.86 6.74; Cu 2.53 -0.86 6.74; Cu 0.01 5.25 -5.26; Cu 0.00 0.67 -7.41; Cu -2.53 2.96 -6.36; Cu 2.54 2.96 -6.36; Cu -3.79 -1.24 -6.36; Cu 3.79 -1.24 -6.36; Cu 0.01 -6.94 -3.11; Cu -1.25 3.33 6.75; Cu 1.28 3.33 6.75; Cu -2.53 0.67 -7.41; Cu 2.53 0.67 -7.41; Cu -1.26 1.05 7.81; Cu 1.27 1.05 7.81; Cu -1.25 5.62 5.66; Cu 1.28 5.62 5.66; Cu 0.01 8.28 0.08; Cu -1.26 -3.52 -7.40; Cu 1.27 -3.52 -7.40; Cu 0.00 -5.43 -6.36; Cu 0.01 -3.14 7.81; Cu -1.25 -5.05 6.75; Cu 1.28 -5.05 6.75; Cu 0.01 7.54 -4.21; Cu 0.02 8.28 2.48; Cu 0.00 -1.62 -8.53; Cu -3.78 1.05 7.81; Cu 3.80 1.05 7.81; Cu -2.52 -3.14 7.81; Cu 2.54 -3.15 7.81; Cu 1.27 4.87 -7.40; Cu -1.26 4.87 -7.40; Cu 0.01 -6.95 5.66; Cu 1.26 2.57 -8.53; Cu -1.27 2.57 -8.53; Cu 2.53 -1.62 -8.53; Cu -2.53 -1.62 -8.53; Cu -1.26 -1.24 8.90; Cu 1.27 -1.24 8.90; Cu 0.01 2.95 8.91; Cu 0.01 5.24 7.81; Cu 1.26 0.30 -9.53; Cu -1.27 0.30 -9.53; Cu -2.52 2.95 8.91; Cu 2.53 2.95 8.91; Cu -3.79 -1.24 8.90; Cu 3.79 -1.24 8.90; Cu 0.00 0.67 9.95; Cu 0.01 7.52 6.76; Cu 3.79 0.30 -9.53; Cu -3.80 0.30 -9.53; Cu -2.53 0.67 9.95; Cu 2.53 0.67 9.95; Cu 0.00 -3.90 -9.53; Cu -1.27 -5.81 -8.53; Cu 1.26 -5.81 -8.53; Cu 0.00 -5.44 8.91; Cu 0.00 4.49 -9.53; Cu 2.53 -3.90 -9.53; Cu -2.53 -3.90 -9.53; Cu -1.26 -3.53 9.95; Cu 1.27 -3.53 9.95; Cu 0.00 -7.71 -7.41; Cu 0.00 6.77 -8.53; Cu 0.00 2.21 -10.73; Cu 1.26 -1.98 -10.73; Cu -1.27 -1.98 -10.73; Cu -1.26 4.86 9.95; Cu 1.26 4.86 9.95; Cu 0.00 -1.62 11.07; Cu 2.52 2.21 -10.73; Cu -2.53 2.22 -10.73; Cu -1.26 2.57 11.07; Cu 1.26 2.57 11.08; Cu 2.53 -1.62 11.08; Cu -2.53 -1.62 11.07; Cu 3.79 -1.98 -10.73; Cu -3.80 -1.98 -10.73; Cu 1.26 0.30 -11.92; Cu -1.27 0.30 -11.92; Cu 0.00 -6.17 -10.73; Cu 3.79 0.30 -11.92; Cu -3.80 0.30 -11.92; Cu 0.00 -3.90 -11.92; Cu 1.26 -5.81 11.08; Cu -1.26 -5.81 11.08; Cu 0.00 -7.72 9.95; Cu 0.00 4.49 -11.92; Cu 2.53 -3.90 -11.92; Cu -2.53 -3.90 -11.92; Cu 0.00 6.76 11.07"}, "run_times": ["relaxations with the learned potential PET-MAD, which propose the guest's sites, 3 runs (108 to 176 atoms): 130 to 456 s each on 16 vCPUs (AMD EPYC, Intel Xeon).", "r²SCAN relaxation, 5 runs (108 to 176 atoms): 79 to 245 s each on 8 vCPUs (AMD EPYC).", "r²SCAN single point, with a search for lower electronic states, in the DFT code, 2 runs (108 to 176 atoms): 354 to 761 s each on 16 vCPUs (AMD EPYC).", "r²SCAN single point, with a search for lower electronic states, in the DFT code, 6 runs (108 to 177 atoms): 29 to 86 s each on one H200.", "PBEsol stresses of the perfect crystal, for its lattice, in the DFT code (1 atoms): 4 s on 16 vCPUs (AMD EPYC).", "PBEsol single point, with a search for lower electronic states, in the DFT code, 2 runs (108 atoms): 319 to 324 s each on 8 vCPUs (AMD EPYC).", "RPBE stresses of the perfect crystal, for its lattice, in the DFT code (1 atoms): 5 s on 16 vCPUs (AMD EPYC).", "RPBE single point, with a search for lower electronic states, in the DFT code, 2 runs (108 atoms): 350 to 466 s each on 8 vCPUs (AMD EPYC).", "r²SCAN relaxation, 8 runs (176 to 177 atoms): 10 to 17 s each on one H200.", "r²SCAN relaxation, 3 runs (176 to 177 atoms): 11 to 13 s each on one H100.", "r²SCAN single point, with a search for lower electronic states, in the DFT code, 5 runs (176 to 177 atoms): 57 to 83 s each on one H100.", "PBEsol single point, with a search for lower electronic states, in the DFT code, 4 runs (176 to 177 atoms): 30 to 34 s each on one H200.", "PBEsol single point, with a search for lower electronic states, in the DFT code (176 atoms): 531 s on 16 vCPUs (AMD EPYC).", "RPBE single point, with a search for lower electronic states, in the DFT code, 3 runs (176 to 177 atoms): 26 to 33 s each on one H200.", "RPBE single point, with a search for lower electronic states, in the DFT code (176 atoms): 399 s on 16 vCPUs (AMD EPYC).", "r²SCAN relaxation (176 atoms): 170 s on 16 vCPUs (AMD EPYC).", "RPBE single point, with a search for lower electronic states, in the DFT code (176 atoms): 37 s on one H100."]}